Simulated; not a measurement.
{"series": "Adsorption of ethyl compounds, EtX, on bare β-Si₃N₄(0001)", "what_changes": "the head group X", "about": "These values are gathered from the members' own records, and the series may have further members that aren't given here. A pair of members is compared in the methods that have both. The methods disagree on it if two put it in opposite orders, each by more than any stated margin, and it's otherwise too close to tell if one is within that margin. Signs are counted likewise. A percentage is null where the mean size is within the margin. Agreement between methods doesn't show that they're right.", "quantities": [{"quantity": "adsorption energy, in eV", "methods_and_checks": ["Plane-wave PAW DFT, with one adsorbate in a periodic slab's cell. A learned potential proposed the poses, r²SCAN+rVV10 relaxed the best, and the other functionals took its lowest structure, which they relaxed again on metals and left as it was elsewhere, so another form may be lower in them. Each value is for the lowest structure found in which the adsorbate stays whole, counted from the clean slab and the free adsorbate, and is negative for binding. A member that reacted in every start, or in effect in its lowest structure, is missing. Reactions weren't searched for and no barrier was calculated, so a member with no remark on a lower product may be only metastable too. Members can also differ in their cell, as each one's coverage shows, and unlike surfaces in their slab's thickness and in how fully they're ended."], "members": [{"member": "C2H6", "note": "0.7 per nm²; H partly bonded to the surface's Si at 1.89 Å; counted from a metastable form of the clean slab; the search also met a lower product of a reaction, at -2.04 eV in r²SCAN+rVV10; its class is unchecked against measurements", "r²SCAN+rVV10": -0.57, "rev-vdW-DF2": -0.46, "RPBE-D3": -0.42, "HSE06-D3": -0.61, "ωB97M-V": -0.57}, {"member": "EtOH", "note": "0.7 per nm²; O bonded to the surface's Si at 1.80 Å; counted from a metastable form of the clean slab; the search also met a lower product of a reaction, at -4.03 eV in r²SCAN+rVV10; its class is unchecked against measurements; its own record has a doubt. ", "r²SCAN+rVV10": -1.89, "rev-vdW-DF2": -1.68, "RPBE-D3": -1.5, "HSE06-D3": -1.9, "ωB97M-V": -1.94}, {"member": "EtSH", "note": "0.7 per nm²; S bonded to the surface's Si at 2.28 Å; counted from a metastable form of the clean slab; the search also met a lower product of a reaction, at -3.31 eV in r²SCAN+rVV10; its class is unchecked against measurements", "r²SCAN+rVV10": -1.96, "rev-vdW-DF2": -1.82, "RPBE-D3": -1.76, "HSE06-D3": -2.07, "ωB97M-V": -1.93}], "agreement": {"margin": 0.05, "all methods": {"on_each_member's_sign": {"agree": 3, "disagree": 0}, "on_each_pair's_order": {"agree": 2, "disagree": 0, "too_close_to_tell": 1}}, "rev-vdW-DF2 against r²SCAN+rVV10": {"on_each_member's_sign": {"agree": 3, "disagree": 0}, "on_each_pair's_order": {"agree": 3, "disagree": 0}, "mean_difference": 0.153, "mean_absolute_difference_as_percent_of_the_mean_size": 10.4, "mean_absolute_difference_in_changes_between_members_as_percent_of_their_mean_size": 7.2}, "RPBE-D3 against r²SCAN+rVV10": {"on_each_member's_sign": {"agree": 3, "disagree": 0}, "on_each_pair's_order": {"agree": 3, "disagree": 0}, "mean_difference": 0.247, "mean_absolute_difference_as_percent_of_the_mean_size": 16.7, "mean_absolute_difference_in_changes_between_members_as_percent_of_their_mean_size": 17.3}, "HSE06-D3 against r²SCAN+rVV10": {"on_each_member's_sign": {"agree": 3, "disagree": 0}, "on_each_pair's_order": {"agree": 3, "disagree": 0}, "mean_difference": -0.0533, "mean_absolute_difference_as_percent_of_the_mean_size": 3.6, "mean_absolute_difference_in_changes_between_members_as_percent_of_their_mean_size": 7.2}, "ωB97M-V against r²SCAN+rVV10": {"on_each_member's_sign": {"agree": 3, "disagree": 0}, "on_each_pair's_order": {"agree": 2, "disagree": 0, "too_close_to_tell": 1}, "mean_difference": -0.00667, "mean_absolute_difference_as_percent_of_the_mean_size": 1.8, "mean_absolute_difference_in_changes_between_members_as_percent_of_their_mean_size": 5.8}}}]}